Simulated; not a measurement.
{"material": "amorphous Al₄₆Si₃₄La₂₀ oxide", "family": "silicate, aluminate and oxynitride glasses", "design": {"Al": 46, "Mg": 0, "Sr": 0, "La": 20, "Y": 0, "Sc": 0, "Ta": 0, "Ti": 0, "nitrogen": 0}, "nominal_atomic_percent": {"Al": 17.23, "Si": 12.73, "La": 7.49, "O": 62.55}, "method": "One small cell of this glass, which a learned potential quenched from the melt. r²SCAN in the DFT code relaxed the atoms without spin, in a cell whose volume the potential had set, and HSE06 was run on the result. A gap lies between a cell's highest filled and lowest empty levels at Γ, so tail and defect states count. The formation energy is from the elements' crystals and O₂ and N₂ molecules, with no correction. The quench is many orders of magnitude faster than any real melt's, and the glass has no hydrogen or pores, so a deposited film may be denser or lighter. This composition may crystallise or unmix when it is really melted.", "check_against_measurements": "None of these values has been checked against measurements.", "atoms_in_the_cell": {"Al": 14, "La": 6, "O": 50, "Si": 10}, "shows_crystalline_order": false, "formation_energy_ev_per_atom": -3.186, "r2scan_gap_ev": 4.409, "hse06_gap_ev": 5.505, "relaxation": {"converged": true, "steps": 5, "energy_change_ev": -0.074, "largest_force_left_ev_per_angstrom": 0.055}, "structure_from_the_learned_potential": {"cubic_cell_side_angstrom": 10.302, "positions_angstrom": {"Al": [[4.977, 8.703, 9.815], [8.547, 0.559, 0.952], [0.855, 9.841, 5.54], [1.846, 5.302, 4.075], [10.122, 2.946, 1.911], [2.44, 8.714, 8.092], [0.81, 5.707, 0.89], [9.053, 7.508, 6.699], [1.151, 0.75, 2.531], [0.438, 4.714, 6.915], [3.139, 0.771, 10.171], [1.294, 2.455, 4.945], [9.206, 3.61, 9.594], [3.35, 8.222, 5.095]], "La": [[3.857, 2.83, 7.648], [6.524, 9.425, 3.282], [10.061, 7.925, 3.182], [6.607, 6.066, 8.541], [10.154, 1.032, 8.362], [4.264, 5.992, 1.635]], "O": [[3.23, 4.312, 3.377], [10.239, 7.228, 0.523], [3.488, 9.552, 9.298], [7.115, 4.89, 4.475], [5.323, 7.049, 10.234], [2.339, 5.639, 0.032], [10.192, 1.215, 1.443], [8.719, 1.988, 9.992], [2.241, 1.616, 8.953], [8.95, 7.441, 8.512], [0.826, 5.641, 2.656], [5.923, 8.843, 8.327], [3.838, 9.301, 3.702], [7.98, 7.415, 3.94], [9.837, 8.752, 5.747], [6.81, 1.074, 1.535], [4.974, 3.67, 5.216], [2.732, 7.794, 1.782], [9.051, 9.604, 10.047], [0.157, 4.065, 0.545], [3.021, 2.172, 5.011], [8.234, 0.806, 7.336], [9.871, 3.613, 7.997], [1.994, 4.787, 7.772], [6.489, 9.997, 5.802], [7.17, 2.309, 5.399], [4.765, 2.077, 2.971], [8.511, 3.457, 2.259], [7.875, 4.637, 10.137], [4.865, 9.309, 1.264], [7.271, 7.538, 6.575], [0.968, 2.412, 3.209], [4.782, 8.064, 6.034], [5.973, 3.672, 1.377], [2.547, 0.202, 1.545], [0.653, 1.224, 5.988], [1.099, 4.162, 5.3], [9.83, 6.032, 6.364], [4.493, 1.786, 0.295], [7.281, 5.786, 2.042], [5.591, 1.541, 7.398], [5.504, 6.939, 3.417], [6.632, 4.358, 7.078], [1.037, 9.871, 3.777], [8.545, 9.605, 2.353], [3.086, 7.139, 8.255], [2.379, 6.858, 4.616], [2.324, 9.168, 6.342], [0.83, 8.886, 8.785], [4.341, 4.84, 8.83]], "Si": [[6.901, 1.152, 6.574], [4.012, 3.039, 4.065], [3.451, 9.171, 2.124], [5.533, 2.075, 1.487], [7.481, 4.323, 1.404], [9.828, 8.257, 9.597], [6.95, 6.242, 3.601], [6.577, 3.829, 5.58], [2.924, 5.645, 8.793], [6.091, 8.651, 6.719]]}}, "structure_relaxed_by_dft": {"cubic_cell_side_angstrom": 10.302, "positions_angstrom": {"Al": [[4.968, 8.703, 9.814], [8.546, 0.548, 0.938], [0.848, 9.858, 5.526], [1.862, 5.304, 4.085], [10.118, 2.935, 1.886], [2.433, 8.715, 8.09], [0.811, 5.705, 0.895], [9.057, 7.521, 6.695], [1.153, 0.74, 2.533], [0.419, 4.728, 6.909], [3.141, 0.772, 10.173], [1.305, 2.457, 4.939], [9.198, 3.617, 9.575], [3.341, 8.216, 5.102]], "La": [[3.869, 2.845, 7.681], [6.527, 9.413, 3.285], [10.039, 7.894, 3.191], [6.621, 6.101, 8.538], [10.154, 1.027, 8.368], [4.262, 5.952, 1.604]], "O": [[3.242, 4.31, 3.392], [10.24, 7.233, 0.538], [3.497, 9.565, 9.286], [7.117, 4.903, 4.505], [5.349, 7.065, 10.259], [2.328, 5.638, 0.024], [10.196, 1.189, 1.436], [8.707, 2.002, 10.0], [2.237, 1.637, 8.989], [8.977, 7.423, 8.512], [0.841, 5.638, 2.661], [5.929, 8.82, 8.331], [3.83, 9.281, 3.697], [7.932, 7.439, 3.939], [9.835, 8.766, 5.738], [6.821, 1.07, 1.549], [4.976, 3.663, 5.225], [2.756, 7.78, 1.761], [9.053, 9.604, 10.036], [0.157, 4.063, 0.532], [3.027, 2.142, 4.985], [8.234, 0.753, 7.337], [9.856, 3.612, 7.982], [1.979, 4.796, 7.773], [6.468, 10.01, 5.796], [7.189, 2.324, 5.438], [4.792, 2.101, 2.966], [8.511, 3.443, 2.25], [7.906, 4.678, 10.141], [4.871, 9.331, 1.268], [7.272, 7.554, 6.574], [0.976, 2.414, 3.192], [4.782, 8.051, 6.042], [5.998, 3.664, 1.332], [2.543, 0.186, 1.543], [0.655, 1.239, 5.984], [1.111, 4.16, 5.304], [9.818, 6.042, 6.321], [4.501, 1.78, 0.303], [7.271, 5.78, 2.06], [5.604, 1.543, 7.43], [5.466, 6.905, 3.426], [6.611, 4.369, 7.091], [1.031, 9.846, 3.761], [8.54, 9.591, 2.331], [3.081, 7.144, 8.255], [2.347, 6.872, 4.62], [2.306, 9.169, 6.336], [0.83, 8.902, 8.784], [4.335, 4.863, 8.846]], "Si": [[6.911, 1.148, 6.587], [4.019, 3.035, 4.073], [3.462, 9.152, 2.121], [5.555, 2.077, 1.483], [7.498, 4.332, 1.392], [9.838, 8.256, 9.598], [6.921, 6.236, 3.612], [6.57, 3.835, 5.6], [2.91, 5.65, 8.784], [6.09, 8.662, 6.717]]}}, "run_times": ["a learned potential's quench at 7 K/ps in LAMMPS, 4 melts to a run, 4 runs (398 to 403 atoms): 2,948 to 3,413 s each on 4 vCPUs (AMD EPYC, Intel Xeon).", "a learned potential's quench of 6 small cells in LAMMPS (80 atoms): 190 s on 4 vCPUs (AMD EPYC).", "r²SCAN relaxation, 6 runs (80 to 83 atoms): 24 to 37 s each on 16 vCPUs (AMD EPYC, Intel Xeon).", "r²SCAN single point, 6 runs (80 to 83 atoms): 6 to 16 s each on 16 vCPUs (AMD EPYC, Intel Xeon).", "HSE06 single point, 6 runs (80 to 83 atoms): 28 to 36 s each on 16 vCPUs (Intel Xeon)."]}